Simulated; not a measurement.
{"material": "I-42d ZnSnSb₂(101) on Pmn2₁ Cu₃AsS₄(010)", "family": "junctions of semiconductors and insulators", "design": {"substrate": "Cu3AsS4", "film": "ZnSnSb2", "fit": 1}, "method": "One abrupt interface between two stoichiometric slabs in vacuum, at 0 K, with the film strained to the substrate. Indices are on the axes of each space group's standard setting. Each crystal was relaxed beforehand in r²SCAN+rVV10 in VASP. The learned potential PET-MAD ranked its faces and endings, and with D3 chose the arrangement, and but for magnetic metals and some other magnets set the film's thinning and inner displacements and each slab's far face, which DFT holds as they are. r²SCAN+rVV10 in our DFT code (PAW, 480 eV, dipole correction) relaxed up to 6 Å on each side of the interface, and the same atoms of each slab alone, for up to three pairs of endings. The values are those of the pair with the highest work of separation less the cost of its two cuts, which is the potential's less what the bare slabs gain in DFT. Band edges are those of the unstrained bulk crystals in HSE06, plus any spin–orbit shift from r²SCAN in VASP, lined up by the atoms' potentials in each slab's middle, and followed to the interface along any field there.", "check_against_measurements": {"summary": "The valence offsets were compared with published measurements on 103 pairs, whatever face was measured, and the conduction offsets on 40, many of them derived from measured gaps. They were 0.91 and 0.93 eV off (root mean square). Half of the valence offsets were within 0.38 eV, but 19 missed by over 1 eV, and the worst by 3.9 eV. Sorted afterwards, those with a face that is said to be made neutral by a partly filled plane, or with a warning of a field, did no better than predicting no change, and those with a gap of over 6 eV were about 1.2 eV off. The work and the dipole are unchecked. About a fifth of the library was added after this comparison: most of its magnets, ordered alloys and semimetals, every crystal of over 24 atoms, and those with Pr, Nd or a noble gas.", "properties": {"valence offset": {"bar": "missed, with a mean error in a change of 0.92 eV, against a bar of 0.35 and 1.76 for predicting no change", "least_change_taken_as_resolved": "0.95 eV"}, "conduction offset": {"bar": "missed, with a mean error in a change of 0.70 eV, against a bar of 0.35 and 1.42 for predicting no change", "least_change_taken_as_resolved": "0.95 eV"}}}, "known_limit": "Our DFT code often warns that a k-mesh, which is shifted off Γ, lacks the crystal's symmetry. For 107 bulk crystals with that warning, the HSE06 gaps were within 0.1 eV of VASP's. Its effect on the slabs is untested.", "warnings": ["Nothing tests how far the two crystals would react in time, or whether this interface could be grown. Other faces, endings or oxygen contents can give very different values."], "caution": "Some of these results are doubtful; see the notes after them.", "substrate": {"formula": "Cu3AsS4", "space_group": "Pmn2_1", "lattice_lengths_A": [7.335, 6.383, 6.107], "face": "(010)", "cells_in_the_ending": 1, "outer_planes_before_relaxing": "Cu₂S₂, CuAsS₂ at 1.1 Å", "on_the_relaxed_bare_face": "each element's outermost atom lies at a depth of 0.0 Å for S, 0.7 Å for Cu and 1.1 Å for As", "hse06_gap_eV": 0.97, "r2scan_rvv10_gap_without_spin_orbit_coupling_eV": 0.2, "spin_orbit_coupling_included": true, "bare_ionisation_energy_eV": 5.6, "bare_electron_affinity_eV": 4.63}, "film": {"formula": "ZnSnSb2", "space_group": "I-42d", "lattice_lengths_A": [6.287, 6.287, 12.616], "face": "(101)", "cells_in_the_ending": 2, "outer_planes_before_relaxing": "Sb, Zn₂ at 0.7 Å, Sb₂ at 1.3 Å, Sn₂ at 2.1 Å", "on_the_relaxed_bare_face": "each element's outermost atom lies at a depth of 0.0 Å for Sb, 1.0 Å for Zn and 1.5 Å for Sn", "note": "The lattice lengths are the unstrained crystal's, and the bare levels the strained film's.", "hse06_gap_eV": 0.36, "r2scan_rvv10_gap_without_spin_orbit_coupling_eV": 0.23, "spin_orbit_coupling_included": true, "bare_ionisation_energy_eV": 4.42, "bare_electron_affinity_eV": 4.06}, "fit": "2 cells of ZnSnSb₂(101) on 2 of Cu₃AsS₄(010), with [010] along [001], in 89.6 Å² and 192 atoms; the film is strained by +4.1% and −2.9% in the plane and +0.2% along its normal", "values": {"valence_offset_eV": 0.75, "conduction_offset_eV": 0.15, "work_of_separation_J_per_m2": 0.64, "shortest_distance_across_A": 2.46, "interface_dipole_eV": -0.42, "alignment": "between types I and II, as the two conduction edges are nearly level"}, "standard_errors": {"valence_offset_eV": 0.2, "conduction_offset_eV": 0.2, "interface_dipole_eV": 0.2}, "definitions": {"valence_offset_eV": "The film's valence edge less the substrate's.", "conduction_offset_eV": "The film's conduction edge less the substrate's.", "work_of_separation_J_per_m2": "The energy to part the interface into two relaxed slabs, with the film still strained.", "shortest_distance_across_A": "The shortest distance between an atom of the substrate and one of the film.", "interface_dipole_eV": "How far joining raises the film's levels against the substrate's, from where a common vacuum level puts them.", "standard_errors": "Rough allowances for tied endings, a field in a slab, charge in r²SCAN's bands or a semimetal's gap on the k-mesh. They aren't statistical, and leave out the method's own error."}, "search": ["the learned potential PET-MAD, with D3's dispersion, relaxed 32 placings of 2 pairs of endings, and has a work of separation of 0.70 J/m² for this one", "Cu₃AsS₄ ends, before relaxing and in one cell of its face, in Cu₂S₂, CuAsS₂ at 1.1 Å", "ZnSnSb₂(101) is made neutral by a partly filled outer plane, and ends, before relaxing and in 2 cells of its face, in Sb, Zn₂ at 0.7 Å, Sb₂ at 1.3 Å, Sn₂ at 2.1 Å"], "other_endings": ["in the same DFT with ZnSnSb₂ ending in Zn, Sb at 0.7 Å, Zn at 1.4 Å, Sb₂ at 2.0 Å, which ranks 0.11 J/m² behind: valence offset +0.73 eV, conduction offset +0.12 eV, dipole −0.34 eV and work of separation 0.43 J/m², with a bare ionisation energy of 4.53 eV for ZnSnSb₂ and Zn–S nearest across (its joined cell's furthest atom, of Zn, moved 0.99 Å; less sure, for a rearranged bare slab)"], "bonding": "shortest distance across 2.46 Å (Sb–S, the film's atom first); contacts within 1.17 times their covalent radii and 0.7 Å of both atoms' shortest: Sb–S 2.2 per nm² at 2.46–2.54 Å, Zn–S 2.2 per nm² at 2.62–2.63 Å, Sn–Cu 1.1 per nm² at 2.65 Å, Sb–Cu 2.2 per nm² at 2.67–2.81 Å, Zn–Cu 2.2 per nm² at 2.75–2.96 Å", "structure": {"cell_A": [[6.107, 0.0, 0.0], [0.0, 14.67, 0.0], [0.0, 0.0, 60.48]], "symbols": "S S Cu Cu S As Cu S S Cu As S Cu Cu S S S S Cu Cu S As Cu S S Cu As S Cu Cu S S S S Cu Cu S As Cu S S Cu As S Cu Cu S S S S Cu Cu S As Cu S S Cu As S Cu Cu S S S S Cu Cu S As Cu S S Cu As S Cu Cu S S S S Cu Cu S As Cu S S Cu As S Cu Cu S S S S Cu Cu S As Cu S S Cu As S Cu Cu S S S S Cu Cu S As Cu S S Cu As S Cu Cu S S Sb Zn Zn Sb Sb Sn Sn Sb Sb Sn Sn Sb Sb Zn Zn Sb Sb Zn Zn Sb Sb Sn Sn Sb Sb Sn Sn Sb Sb Zn Zn Sb Sb Zn Zn Sb Sb Sn Sn Sb Sb Sn Sn Sb Sb Zn Zn Sb Sb Zn Zn Sb Sb Sn Sn Sb Sb Sn Sn Sb Sb Zn Zn Sb", "substrate_atoms": 128, "positions_from_the_learned_potential_A": [[0.67, 1.86, 6.79], [0.67, 5.47, 6.79], [2.73, 1.77, 7.5], [2.73, 5.55, 7.5], [3.82, 3.66, 7.76], [6.08, 3.66, 7.87], [0.08, 14.67, 8.0], [3.88, 14.67, 8.1], [0.75, 3.67, 9.99], [3.03, 3.67, 9.94], [3.04, 14.67, 10.18], [0.8, 14.67, 10.17], [6.06, 1.87, 11.11], [6.06, 5.47, 11.11], [3.81, 1.86, 11.17], [3.8, 5.47, 11.17], [0.75, 1.84, 13.24], [0.75, 5.5, 13.24], [3.01, 1.82, 13.3], [3.01, 5.51, 13.3], [3.87, 3.67, 14.28], [0.0, 3.67, 14.31], [6.1, 0.0, 14.38], [3.83, 0.0, 14.39], [0.78, 3.67, 16.4], [3.05, 3.67, 16.4], [3.06, 0.0, 16.48], [0.82, 0.0, 16.51], [6.06, 1.85, 17.49], [6.06, 5.49, 17.49], [3.81, 1.83, 17.55], [3.81, 5.51, 17.55], [0.75, 1.84, 19.62], [0.75, 5.5, 19.62], [3.01, 1.82, 19.68], [3.01, 5.51, 19.68], [3.87, 3.67, 20.66], [0.0, 3.67, 20.69], [6.1, 0.0, 20.77], [3.83, 0.0, 20.77], [0.78, 3.67, 22.78], [3.05, 3.67, 22.79], [3.06, 0.0, 22.86], [0.82, 0.0, 22.89], [6.06, 1.85, 23.87], [6.06, 5.49, 23.87], [3.81, 1.83, 23.93], [3.81, 5.51, 23.93], [0.73, 1.79, 25.99], [0.71, 5.53, 26.01], [2.97, 1.77, 26.02], [2.95, 5.51, 26.02], [3.81, 3.65, 26.93], [6.05, 3.65, 26.96], [6.08, 14.63, 27.16], [3.81, 14.63, 27.08], [0.73, 3.62, 29.07], [2.99, 3.76, 29.03], [3.02, 0.07, 29.14], [0.77, 14.61, 29.31], [5.91, 1.82, 30.02], [6.09, 5.52, 29.94], [3.65, 1.9, 30.21], [3.86, 5.63, 30.03], [0.67, 9.19, 6.79], [0.67, 12.8, 6.79], [2.73, 9.11, 7.5], [2.73, 12.89, 7.5], [3.82, 11.0, 7.76], [6.08, 11.0, 7.87], [0.08, 7.33, 8.0], [3.88, 7.33, 8.1], [0.75, 11.01, 9.99], [3.03, 11.0, 9.94], [3.04, 7.33, 10.18], [0.8, 7.33, 10.17], [6.06, 9.21, 11.11], [6.06, 12.8, 11.11], [3.81, 9.2, 11.17], [3.8, 12.81, 11.17], [0.75, 9.17, 13.24], [0.75, 12.83, 13.24], [3.01, 9.16, 13.3], [3.01, 12.85, 13.3], [3.87, 11.0, 14.28], [0.0, 11.0, 14.31], [6.1, 7.34, 14.38], [3.83, 7.34, 14.39], [0.78, 11.0, 16.4], [3.05, 11.0, 16.4], [3.06, 7.34, 16.48], [0.82, 7.34, 16.51], [6.06, 9.18, 17.49], [6.06, 12.82, 17.49], [3.81, 9.16, 17.55], [3.81, 12.84, 17.55], [0.75, 9.17, 19.62], [0.75, 12.83, 19.62], [3.01, 9.16, 19.68], [3.01, 12.85, 19.68], [3.87, 11.0, 20.66], [0.0, 11.0, 20.69], [6.1, 7.34, 20.77], [3.83, 7.34, 20.77], [0.78, 11.0, 22.78], [3.05, 11.0, 22.79], [3.06, 7.34, 22.86], [0.82, 7.34, 22.89], [6.06, 9.18, 23.87], [6.06, 12.82, 23.87], [3.81, 9.16, 23.93], [3.81, 12.84, 23.93], [0.76, 9.2, 26.03], [0.75, 12.8, 26.02], [3.02, 9.26, 26.07], [3.02, 12.75, 26.06], [3.87, 11.0, 27.25], [0.04, 11.0, 27.18], [6.02, 7.38, 27.09], [3.75, 7.35, 27.08], [0.92, 11.01, 29.36], [3.19, 10.99, 29.42], [3.21, 7.73, 29.18], [0.84, 7.44, 29.27], [6.09, 9.15, 30.38], [0.02, 12.8, 30.42], [4.33, 10.18, 31.23], [3.88, 13.19, 30.49], [5.32, 9.76, 53.69], [4.74, 7.45, 52.62], [1.26, 14.01, 52.11], [5.84, 5.06, 52.62], [2.96, 12.11, 52.63], [3.84, 2.98, 52.07], [1.07, 10.15, 51.67], [2.75, 7.97, 50.93], [5.69, 0.88, 50.93], [1.09, 5.75, 50.28], [4.21, 13.16, 50.28], [2.72, 3.57, 49.47], [5.71, 10.92, 49.36], [1.16, 1.52, 48.87], [4.16, 8.81, 48.87], [5.51, 6.63, 48.17], [2.46, 13.96, 48.17], [4.18, 4.43, 47.47], [1.13, 11.77, 47.47], [5.68, 2.31, 46.9], [2.63, 9.64, 46.9], [4.18, 0.04, 46.05], [1.13, 7.37, 46.05], [2.81, 5.17, 45.35], [5.86, 12.51, 45.35], [1.13, 2.97, 44.64], [4.19, 10.31, 44.64], [2.63, 0.7, 43.79], [5.68, 8.03, 43.79], [1.13, 13.24, 43.23], [4.18, 5.91, 43.23], [5.51, 3.71, 42.53], [2.46, 11.04, 42.53], [4.18, 1.52, 41.83], [1.13, 8.85, 41.83], [5.68, 14.06, 41.27], [2.63, 6.73, 41.27], [4.18, 11.79, 40.42], [1.13, 4.45, 40.42], [2.81, 2.25, 39.71], [5.86, 9.59, 39.71], [1.13, 0.05, 39.01], [4.19, 7.39, 39.01], [2.63, 12.45, 38.16], [5.68, 5.11, 38.16], [1.13, 10.32, 37.59], [4.18, 2.99, 37.59], [5.47, 0.77, 36.93], [2.44, 8.14, 36.93], [4.22, 13.2, 36.18], [1.08, 6.0, 36.18], [5.8, 11.19, 35.46], [2.59, 3.85, 35.78], [4.12, 8.98, 34.85], [1.22, 1.51, 34.95], [2.78, 13.97, 34.11], [5.73, 6.75, 34.09], [0.85, 12.1, 32.89], [4.23, 4.38, 33.57], [2.42, 9.56, 32.62], [6.0, 2.34, 32.64], [1.08, 7.32, 31.97], [4.14, 0.43, 32.18], [2.14, 4.89, 31.74]], "relaxed_positions_A": [[0.67, 1.86, 6.79], [0.67, 5.47, 6.79], [2.73, 1.77, 7.5], [2.73, 5.55, 7.5], [3.82, 3.66, 7.76], [6.08, 3.66, 7.87], [0.08, 14.67, 8.0], [3.88, 14.67, 8.1], [0.75, 3.67, 9.99], [3.03, 3.67, 9.94], [3.04, 14.67, 10.18], [0.8, 14.67, 10.17], [6.06, 1.87, 11.11], [6.06, 5.47, 11.11], [3.81, 1.86, 11.17], [3.8, 5.47, 11.17], [0.75, 1.84, 13.24], [0.75, 5.5, 13.24], [3.01, 1.82, 13.3], [3.01, 5.51, 13.3], [3.87, 3.67, 14.28], [0.0, 3.67, 14.31], [6.1, 0.0, 14.38], [3.83, 0.0, 14.39], [0.78, 3.67, 16.4], [3.05, 3.67, 16.4], [3.06, 0.0, 16.48], [0.82, 0.0, 16.51], [6.06, 1.85, 17.49], [6.06, 5.49, 17.49], [3.81, 1.83, 17.55], [3.81, 5.51, 17.55], [0.75, 1.84, 19.62], [0.75, 5.5, 19.62], [3.01, 1.82, 19.68], [3.01, 5.51, 19.68], [3.87, 3.67, 20.66], [0.0, 3.67, 20.69], [6.1, 0.0, 20.77], [3.83, 0.0, 20.77], [0.78, 3.67, 22.78], [3.05, 3.67, 22.79], [3.06, 0.0, 22.86], [0.82, 0.0, 22.89], [6.06, 1.85, 23.87], [6.06, 5.49, 23.87], [3.81, 1.83, 23.93], [3.81, 5.51, 23.93], [0.74, 1.77, 25.99], [0.71, 5.53, 26.0], [2.98, 1.75, 26.03], [2.95, 5.52, 26.04], [3.84, 3.64, 26.87], [6.07, 3.64, 26.98], [6.1, 14.64, 27.2], [3.83, 14.63, 27.1], [0.76, 3.69, 29.08], [3.02, 3.75, 28.94], [3.03, 0.1, 29.16], [0.78, 14.62, 29.34], [5.96, 1.86, 30.01], [6.12, 5.58, 30.02], [3.7, 1.95, 30.17], [3.88, 5.6, 30.01], [0.67, 9.19, 6.79], [0.67, 12.8, 6.79], [2.73, 9.11, 7.5], [2.73, 12.89, 7.5], [3.82, 11.0, 7.76], [6.08, 11.0, 7.87], [0.08, 7.33, 8.0], [3.88, 7.33, 8.1], [0.75, 11.01, 9.99], [3.03, 11.0, 9.94], [3.04, 7.33, 10.18], [0.8, 7.33, 10.17], [6.06, 9.21, 11.11], [6.06, 12.8, 11.11], [3.81, 9.2, 11.17], [3.8, 12.81, 11.17], [0.75, 9.17, 13.24], [0.75, 12.83, 13.24], [3.01, 9.16, 13.3], [3.01, 12.85, 13.3], [3.87, 11.0, 14.28], [0.0, 11.0, 14.31], [6.1, 7.34, 14.38], [3.83, 7.34, 14.39], [0.78, 11.0, 16.4], [3.05, 11.0, 16.4], [3.06, 7.34, 16.48], [0.82, 7.34, 16.51], [6.06, 9.18, 17.49], [6.06, 12.82, 17.49], [3.81, 9.16, 17.55], [3.81, 12.84, 17.55], [0.75, 9.17, 19.62], [0.75, 12.83, 19.62], [3.01, 9.16, 19.68], [3.01, 12.85, 19.68], [3.87, 11.0, 20.66], [0.0, 11.0, 20.69], [6.1, 7.34, 20.77], [3.83, 7.34, 20.77], [0.78, 11.0, 22.78], [3.05, 11.0, 22.79], [3.06, 7.34, 22.86], [0.82, 7.34, 22.89], [6.06, 9.18, 23.87], [6.06, 12.82, 23.87], [3.81, 9.16, 23.93], [3.81, 12.84, 23.93], [0.77, 9.19, 26.02], [0.75, 12.81, 26.03], [3.02, 9.26, 26.08], [3.01, 12.74, 26.08], [3.9, 11.0, 27.25], [0.06, 10.99, 27.18], [6.05, 7.38, 27.14], [3.77, 7.34, 27.09], [0.9, 11.03, 29.33], [3.17, 11.0, 29.39], [3.23, 7.72, 29.22], [0.86, 7.46, 29.26], [6.03, 9.13, 30.35], [-0.02, 12.78, 30.47], [4.31, 10.22, 31.23], [3.85, 13.23, 30.49], [5.29, 9.76, 53.74], [4.72, 7.44, 52.66], [1.24, 14.0, 52.16], [5.82, 5.06, 52.67], [2.93, 12.1, 52.68], [3.82, 2.97, 52.11], [1.04, 10.15, 51.71], [2.73, 7.96, 50.97], [5.67, 0.87, 50.98], [1.07, 5.74, 50.32], [4.19, 13.16, 50.32], [2.7, 3.56, 49.52], [5.68, 10.91, 49.41], [1.14, 1.51, 48.92], [4.14, 8.8, 48.92], [5.49, 6.62, 48.21], [2.43, 13.96, 48.21], [4.16, 4.43, 47.51], [1.11, 11.76, 47.51], [5.66, 2.3, 46.95], [2.61, 9.64, 46.95], [4.16, 0.03, 46.1], [1.11, 7.37, 46.1], [2.78, 5.17, 45.39], [5.84, 12.5, 45.39], [1.11, 2.97, 44.69], [4.16, 10.3, 44.69], [2.6, 0.69, 43.84], [5.66, 8.02, 43.84], [1.1, 13.23, 43.27], [4.16, 5.9, 43.27], [5.49, 3.7, 42.58], [2.43, 11.04, 42.58], [4.16, 1.51, 41.87], [1.11, 8.84, 41.87], [5.66, 14.05, 41.31], [2.61, 6.72, 41.31], [4.16, 11.78, 40.46], [1.11, 4.45, 40.46], [2.78, 2.25, 39.76], [5.84, 9.58, 39.76], [1.11, 0.05, 39.05], [4.16, 7.38, 39.05], [2.6, 12.44, 38.2], [5.66, 5.11, 38.2], [1.1, 10.32, 37.64], [4.16, 2.98, 37.64], [5.44, 0.75, 36.96], [2.4, 8.12, 36.98], [4.21, 13.17, 36.22], [1.04, 5.98, 36.2], [5.81, 11.17, 35.47], [2.56, 3.82, 35.8], [4.08, 8.98, 34.9], [1.18, 1.49, 34.97], [2.73, 13.94, 34.16], [5.68, 6.76, 34.12], [0.81, 12.14, 32.9], [4.2, 4.37, 33.6], [2.41, 9.62, 32.67], [5.96, 2.31, 32.64], [1.13, 7.37, 32.1], [4.11, 0.44, 32.29], [2.14, 4.96, 31.74]], "largest_force_eV_per_A": 0.025}, "notes_on_the_results": {"warnings": ["ZnSnSb₂'s bare levels, and so the dipole, are those of its partly filled plane, and may be far from a real surface's. So may the line-up, where the crystals hardly bond.", "r²SCAN all but closes ZnSnSb₂'s gap, so its edges are less sure.", "In r²SCAN's narrower gaps the two crystals' bands overlap, so charge that passes between them may make the offsets too small.", "The joined cell has rearranged, moving an atom of S in Cu₃AsS₄ by 1.5 Å, and another search could end elsewhere."]}, "run_times": ["structure search with the learned potential PET-MAD and D3 (192 atoms): 430 s on 16 vCPUs (AMD EPYC).", "r²SCAN+rVV10 potentials and edges of a bulk crystal in our DFT code, 2 runs (8 to 16 atoms): 9 to 10 s each on 16 vCPUs (AMD EPYC).", "HSE06 band edges of a bulk crystal in our DFT code, 2 runs (8 to 16 atoms): 26 to 34 s each on 16 vCPUs (Intel Xeon).", "r²SCAN+rVV10 relaxation of a slab in our DFT code, 5 runs (64 to 192 atoms): 89 to 1,526 s each on 16 vCPUs (AMD EPYC, Intel Xeon).", "r²SCAN+rVV10 single point of a slab in our DFT code, 5 runs (64 to 192 atoms): 40 to 573 s each on 16 vCPUs (AMD EPYC, Intel Xeon)."]}